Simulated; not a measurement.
{"formula": "YNiRhGa2", "space_group": "P4/nmm", "property": "plasma frequency and Fermi velocity", "method": {"name": "r²SCAN", "program": "The DFT code and BoltzTraP2 26.3.1", "known_error": "In our tests on 28 metals, its plasma frequencies missed the measured ones by 13% in the median and were mostly too high, most of all in the magnets Fe and FeSn, at 1.7 and 2.6 times the measured."}, "notes": ["BoltzTraP2 interpolated the bands from 312 irreducible k-points. The sums over the Fermi surface are at 300 K, without spin–orbit coupling. The plasma frequency is Drude's, unscreened. All electrons are taken to have one mean free path λ, which isn't calculated. Correlations that make electrons heavier are left out."], "values": {"plasma_frequency_eV": 4.42, "rms_fermi_velocity_1e5_m_per_s": 4.96, "resistivity_times_mean_free_path_1e-16_ohm_m2": 13.2, "lowest_plasma_frequency_eV": 3.51, "highest_plasma_frequency_eV": 4.81, "resistivity_times_mean_free_path_along_best_axis_1e-16_ohm_m2": 11.1, "resistivity_times_mean_free_path_along_worst_axis_1e-16_ohm_m2": 21.6}, "structure": {"origin_choice": 2, "cell": {"a": 4.205, "c": 9.47}, "sites": [["Y", "2c", 0.25, 0.25, 0.245], ["Ni", "2c", 0.25, 0.25, 0.6193], ["Rh", "2a", 0.75, 0.25, 0], ["Ga", "2b", 0.75, 0.25, 0.5], ["Ga", "2c", 0.25, 0.25, 0.8639]], "relaxed_in": "r²SCAN", "starting_structure": "a guess, made by putting other elements into another crystal's structure, and relaxing or resizing it with learned potentials"}, "ground_state": {"method": "r²SCAN", "program": "dft", "energy_above_hull_meV_per_atom": 2, "magnetic_order": "none"}, "notes_on_the_results": {"notes": ["The plasma frequency is 4.81 eV in the ab plane and 3.51 along c, with a root mean square of 4.42. On their own k-mesh, these sums have 0.51 states per eV and atom at the Fermi level.", "The resistivity times λ is 11.1 × 10⁻¹⁶ Ω m² in the ab plane and 21.6 along c, with a harmonic mean of 13.2."]}, "run_times": {"this_property": ["r²SCAN single point with band energies (10 atoms, 294 k-points, bands at 56 k-points): 20 s on 4 vCPUs (AMD EPYC).", "r²SCAN single point with band energies, 4 runs (10 atoms, 294 k-points): from 10 s (bands at 126 k-points) to 15 s (bands at 320 k-points) on 16 vCPUs (AMD EPYC), summing to 55 s.", "BoltzTraP2, band interpolation and Boltzmann transport, 3 runs (10 atoms, 9 bands): from 6 s (56 irreducible k-points) to 8 s (312 irreducible k-points) on 4 vCPUs (AMD EPYC), summing to 21 s.", "Together these used 17 vCPU-minutes."]}}